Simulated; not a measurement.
{"series": "Adsorption of OHx on W(110), with half a layer of O in threefold hollows (2×1), beyond DFT", "what_changes": "the number of H", "about": "These values are gathered from the members' own records, and the series may have further members that aren't given here. A pair of members is compared in the methods that have both. The methods disagree on it if two put it in opposite orders, each by more than any stated margin, and it's otherwise too close to tell if one is within that margin. Signs are counted likewise. A percentage is null where the mean size is within the margin. Agreement between methods doesn't show that they're right.", "quantities": [{"quantity": "adsorption energy, in eV", "methods_and_checks": ["Plane-wave PAW DFT, with one adsorbate in a periodic slab's cell. A learned potential proposed the poses, r²SCAN+rVV10 relaxed the best, and the other functionals took its lowest structure, which they relaxed again on metals and left as it was elsewhere, so another form may be lower in them. Each value is for the lowest structure found in which the adsorbate stays whole, counted from the clean slab and the free adsorbate, and is negative for binding. A member that reacted in every start, or in effect in its lowest structure, is missing. Reactions weren't searched for and no barrier was calculated, so a member with no remark on a lower product may be only metastable too. Members can also differ in their cell, as each one's coverage shows, and unlike surfaces in their slab's thickness and in how fully they're ended. The methods beyond DFT are single points on r²SCAN+rVV10's structures. The RPA takes the whole slab and PBEsol's orbitals, and rSE adds renormalised single excitations. A CCSD(T)-corrected value is RPA+rSE's on the slab, or failing that r²SCAN+rVV10's, plus CCSD(T)'s difference from it on a capped cluster."], "members": [{"member": "O", "note": "0.9 per nm²; O bonded to the surface's W at 2.04 Å, with 2 W–O bonds of the slab opened; in r²SCAN+rVV10 its class is unchecked against measurements; in RPA its class is unchecked against measurements", "RPA": -6.22, "r²SCAN+rVV10": -6.87, "rev-vdW-DF2": -6.96, "vdW-DF2": -6.35, "RPBE": -6.3}, {"member": "OH", "note": "0.9 per nm²; O bonded to the surface's W at 2.10 Å; in r²SCAN+rVV10 its class is unchecked against measurements; in RPA its class is unchecked against measurements", "RPA": -3.88, "r²SCAN+rVV10": -4.27, "rev-vdW-DF2": -4.27, "vdW-DF2": -3.75, "RPBE": -3.58}, {"member": "H2O", "note": "0.9 per nm²; O bonded to the surface's W at 2.29 Å; in r²SCAN+rVV10 its class is unchecked against measurements; in RPA its class is unchecked against measurements", "RPA": -0.56, "r²SCAN+rVV10": -0.74, "rev-vdW-DF2": -0.63, "vdW-DF2": -0.49, "RPBE": -0.18}], "agreement": {"margin": 0.05, "all methods": {"on_each_member's_sign": {"agree": 3, "disagree": 0}, "on_each_pair's_order": {"agree": 3, "disagree": 0}}, "r²SCAN+rVV10 against RPA": {"on_each_member's_sign": {"agree": 3, "disagree": 0}, "on_each_pair's_order": {"agree": 3, "disagree": 0}, "mean_difference": -0.407, "mean_absolute_difference_as_percent_of_the_mean_size": 11.4, "mean_absolute_difference_in_changes_between_members_as_percent_of_their_mean_size": 8.3}, "rev-vdW-DF2 against RPA": {"on_each_member's_sign": {"agree": 3, "disagree": 0}, "on_each_pair's_order": {"agree": 3, "disagree": 0}, "mean_difference": -0.4, "mean_absolute_difference_as_percent_of_the_mean_size": 11.3, "mean_absolute_difference_in_changes_between_members_as_percent_of_their_mean_size": 11.8}, "vdW-DF2 against RPA": {"on_each_member's_sign": {"agree": 3, "disagree": 0}, "on_each_pair's_order": {"agree": 3, "disagree": 0}, "mean_difference": 0.0233, "mean_absolute_difference_as_percent_of_the_mean_size": 3.1, "mean_absolute_difference_in_changes_between_members_as_percent_of_their_mean_size": 4.6}, "RPBE against RPA": {"on_each_member's_sign": {"agree": 3, "disagree": 0}, "on_each_pair's_order": {"agree": 3, "disagree": 0}, "mean_difference": 0.2, "mean_absolute_difference_as_percent_of_the_mean_size": 7.1, "mean_absolute_difference_in_changes_between_members_as_percent_of_their_mean_size": 8.1}}}]}